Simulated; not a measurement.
{"property": "cleavage with guests", "host": "Rh", "host_structure": "fcc", "plane": "(1 1 1)", "guest": "Os on Rh sites", "coverage": "4.0 per nm², which is 1 in 4 of the plane's own cells", "series": ["The cleavage of fcc Rh on (1 1 1), with guests on Rh sites, 1 in 4 cells", "The cleavage of fcc Rh on (1 1 1), with Os on Rh sites"], "definition": "The guests lie in an ordered sheet at the cut. The work of separation is the energy to part the crystal at a cut, per unit area, and so is the sum of the two new faces' energies. The rigid one moves the two sides apart with no atom relaxed, and the traction is its slope with the opening. The relaxed work's change for each guest is the guest's energy on the new face less that in the crystal, which is the segregation energy in Rice and Wang's theory of embrittlement. A negative one weakens the crystal. The number of guests is fixed, as in a fast fracture, and every cell is neutral. The relaxed work takes them from their lowest form in the crystal to their lowest on a face, and the rigid one parts the crystal as it has relaxed around them. The rigid values are those of one cut. The cut one layer further along, or one that leaves the guests on the other half, can be weaker. Other defects of the same atoms in the crystal, such as an interstitial guest beside a vacancy, weren't searched, and may be lower. The z axis is the plane's normal, so a slab's upper face is (1 1 1).", "method": "r²SCAN in VASP 6.6.1 (a patched build), on 28 sites that are 15.4 Å thick, in a cell of 5.37 × 5.37 Å at 60°, with about 12.5 Å of vacuum once they're apart. The learned potential PET-MAD ranked the plane's cuts, of which r²SCAN's lowest was taken, and searched the clean faces for a reconstruction in this cell. It then relaxed the guest from the faces' outermost Rh sites, and from each sort of Rh site in the crystal, in 22 relaxations. r²SCAN relaxed the lowest forms, and every value and structure here is DFT's. In the crystal the plane's lattice and the cell's lean were held, and its height relaxed on the coarser mesh, so the traction at no opening isn't quite zero. Moments were tried with the guest in the crystal and on a face. In the guest's relaxations, the host's own atoms were given moments only on a face whose clean form has some. Proposed forms in which a layer peels off, or a whole dense plane of a clean face slides onto other sites, were left out, since in a metastable crystal they begin another phase. The slab's middle, with 4 of its atoms, was held as in the crystal. The rest was relaxed on 25 k-points, and the energy is on 75 k-points, with Methfessel–Paxton smearing of 0.16 eV and, where its faces differ, a dipole correction. A relaxation had that only if the slab has a gap and its two vacuum levels differ by over 1 eV. The closed cell has the same points in the plane, and its cut was opened by lengthening its third vector, with fewer points along that as it opens, which can move the curve's tail by up to 3% of the work. All values are from plane waves to 600 eV and the PAW datasets Rh_sv_GW and Os_sv_GW. Stresses were corrected for the basis's Pulay stress. Moments, parallel on each face, were tried on any d elements among the atoms that lose bonds. A magnetic state is given if it's over 4 meV lower, so where moments are just setting in, a traction can be too high by a few per cent of the peak. PBEsol, RPBE and r²SCAN+rVV10 repeated the key energies, and the traction at r²SCAN's peak, as single points on its structures, strained to their own lattices, but for r²SCAN+rVV10, which is on r²SCAN's. The other functionals had the starting moments of r²SCAN's magnetic states, and tried no others. Bader's charges are from critic2. Neighbours are listed out to 3.28 Å, or to 1.22 times the nearest one's distance if that is more, and gaps are those on the k-mesh. There is no spin–orbit coupling, zero-point motion or temperature.", "known_errors": "On the cases calculated so far, the main method missed its check against published measurements, most of them taken from abstracts or at second hand: against solutes' measured enthalpies of segregation to elements' surfaces, the sign was right in 63 of 69. The size was off by 85% (0.33 eV) at the median of 30, and typically 1.7 times the measured one, and the order was right in 87% of the pairs whose measurements differ by over 30%. In a few tests, a finer k-mesh, a thicker slab or single points in a second code, our DFT code, moved a guest's change in the relaxed work by about 0.01 eV, or under 1% of its cell's work. A harder search of 9 random cases moved none by over 0.01 eV. Those forms are included, but a face, or a guest on a site, may have a lower one too. The changes in the rigid work and the traction depend far more on the guest's form, and on how it lies to the cut: with N in AlN, two equally low forms give the first as 0.0 and −1.0 eV. ", "doubts": ["Some of these results are doubtful; see the notes after them."], "change_in_the_relaxed_work_eV_per_guest": {"r2SCAN": 0.39, "PBEsol": 0.37, "RPBE": 0.4, "r2SCAN+rVV10": 0.39}, "agreement_on_that_change": "The methods agree on the sign. They span 0.03 eV, or 8% of their mean size.", "change_in_the_relaxed_work_percent": {"r2SCAN": 5.5, "PBEsol": 4.9, "RPBE": 6.8, "r2SCAN+rVV10": 4.7}, "change_in_the_rigid_work_eV_per_guest": {"r2SCAN": 0.49, "PBEsol": 0.46, "RPBE": 0.51, "r2SCAN+rVV10": 0.5}, "change_in_the_peak_traction_percent": {"r2SCAN": 7.8, "PBEsol": 6.4, "RPBE": 8.9, "r2SCAN+rVV10": 7.3}, "agreement_on_the_traction's_change": "The methods agree on the sign. They span 2.5 percentage points, or 33% of their mean size.", "relaxed_work_of_separation_J_per_m2": {"with_guests": {"r2SCAN": 4.79, "PBEsol": 5.15, "RPBE": 3.9, "r2SCAN+rVV10": 5.57}, "clean": {"r2SCAN": 4.54, "PBEsol": 4.91, "RPBE": 3.65, "r2SCAN+rVV10": 5.32}}, "peak_traction_GPa": {"with_guests": {"r2SCAN": 37.2, "PBEsol": 40.3, "RPBE": 32.5, "r2SCAN+rVV10": 39.8}, "clean": {"r2SCAN": 34.5, "PBEsol": 37.8, "RPBE": 29.8, "r2SCAN+rVV10": 37.1}}, "cut": {"bonds_broken_in_the_cell": "12 Rh–Rh of 2.69 Å", "outermost_atoms": "4 Rh on both faces", "gap_between_its_atomic_planes_ang": 2.19}, "perfect_crystal_r2SCAN": {"space_group": "Fm-3m (225)", "conventional_cell_to_which_the_indices_refer": {"a_ang": 3.8}, "atoms": [{"element": "Rh", "neighbours_ang": "12 Rh at 2.687", "bader_charge_e": 0.0}]}, "guest_in_the_crystal_r2SCAN": {"distance_from_the_cut's_middle_ang": 1.09, "neighbours_ang": "6 Rh at 2.671, 6 Rh at 2.687", "bader_charge_e": 0.16, "expansion_along_the_normal_on_the_coarser_mesh_ang": 0.04, "that_on_the_finer_mesh_estimated_from_its_remaining_stress_ang": 0.0, "starts_on_the_coarser_mesh": [{"start": "one of the search's", "ended": "as the one given"}], "structure": {"cell_ang": [[5.374, 0.0, 0.0], [2.687, 4.654, 0.0], [-2.687, -1.551, 15.396]], "atoms_ang": ["Rh 1.344 0.776 1.106", "Rh 2.688 1.552 3.295", "Rh 4.031 2.327 5.499", "Rh 5.373 3.102 7.697", "Rh 6.718 3.879 9.875", "Rh 8.071 4.660 12.115", "Rh 2.697 3.097 1.082", "Rh 4.031 3.878 3.295", "Rh 5.373 4.655 5.499", "Rh 6.718 5.431 7.697", "Rh 8.062 6.205 9.901", "Rh 9.405 6.971 12.115", "Rh 10.749 7.757 14.296", "Rh 4.031 0.787 1.082", "Rh 5.374 1.552 3.295", "Rh 6.718 2.326 5.499", "Rh 8.062 3.102 7.697", "Rh 9.405 3.879 9.901", "Rh 10.739 4.660 12.115", "Rh 12.092 5.430 14.296", "Rh 5.365 3.097 1.082", "Rh 6.718 3.879 3.321", "Rh 8.062 4.655 5.499", "Rh 9.405 5.430 7.697", "Rh 10.748 6.205 9.901", "Rh 12.092 6.981 12.091", "Rh 13.436 7.757 14.296", "Os 9.405 5.430 14.296"]}}, "guest_on_a_face_r2SCAN": {"face": "upper", "height_over_the_host's_outermost_atom_ang": -0.11, "neighbours_ang": "3 Rh at 2.577, 6 Rh at 2.689", "bader_charge_e": 0.06, "work_function_eV": {"upper_face": 5.24, "lower_face": 5.13}, "starts_on_the_coarser_mesh": [{"start": "one of the search's", "ended": "as the one given"}], "structure": {"cell_ang": [[5.374, 0.0, 0.0], [2.687, 4.654, 0.0], [0.0, 0.0, 25.7]], "atoms_ang": ["Rh 1.344 0.775 6.289", "Rh 2.687 1.551 8.440", "Rh 4.031 2.326 10.620", "Rh 5.375 3.102 12.832", "Rh 6.718 3.878 15.012", "Rh 8.061 4.653 17.241", "Rh 2.686 3.103 6.294", "Rh 4.031 3.878 8.440", "Rh 5.376 4.653 10.616", "Rh 6.718 5.429 12.832", "Rh 8.060 6.206 15.052", "Rh 9.405 6.982 17.241", "Rh 10.751 7.755 19.408", "Rh 4.031 0.774 6.294", "Rh 5.375 1.551 8.440", "Rh 6.718 2.328 10.616", "Rh 8.062 3.102 12.832", "Rh 9.405 3.876 15.052", "Rh 10.750 4.653 17.241", "Rh 12.092 5.432 19.408", "Rh 5.376 3.103 6.294", "Rh 6.718 3.878 8.438", "Rh 8.061 4.653 10.616", "Rh 9.405 5.429 12.832", "Rh 10.751 6.206 15.052", "Rh 12.092 6.981 17.237", "Rh 13.434 7.755 19.408", "Os 9.405 5.429 19.298"]}}, "clean_slab_r2SCAN": {"work_function_eV": 5.12, "largest_move_from_the_crystal's_sites_ang": 0.05}, "rigid_opening_with_guests_r2SCAN": {"columns": ["opening_ang", "energy_J_per_m2", "traction_GPa", "largest_moment_muB"], "rows": ["0 | 0.0 | 0.87 | –", "0.25 | 0.481 | 31.7 | –", "0.45 | 1.189 | 37.2 | –", "0.65 | 1.919 | 35.1 | –", "0.9 | 2.719 | 28.8 | –", "1.4 | 3.819 | 16.0 | –", "2.2 | 4.576 | 5.01 | 0.43", "apart | 4.904 | – | 0.41"]}, "rigid_opening_clean_r2SCAN": {"columns": ["opening_ang", "energy_J_per_m2", "traction_GPa"], "rows": ["0 | 0.0 | 0.17", "0.25 | 0.437 | 29.2", "0.45 | 1.093 | 34.5", "0.65 | 1.77 | 32.6", "0.9 | 2.513 | 26.8", "1.4 | 3.545 | 15.1", "2.2 | 4.276 | 4.88", "apart | 4.594 | –"]}, "notes_on_the_results": {"doubts": ["From either of two starts, a single point for PBEsol's value kept under half the moments of the state that it repeats, so it may be another magnetic state's.", "From either of two starts, a single point for RPBE's value kept under half the moments of the state that it repeats, so it may be another magnetic state's.", "r²SCAN gave the host's atoms at the faces moments of up to 0.41 μB, though the crystal isn't a magnet. It tends to overstate metals' magnetism."]}, "run_times": ["r²SCAN relaxation of the crystal, in VASP (1 atoms): 168 s on 16 vCPUs (AMD EPYC).", "a search of cuts and their faces on the learned potential PET-MAD (7 atoms): 60 s on 16 vCPUs (Intel Xeon).", "r²SCAN relaxation of a slab, in VASP (7 atoms): 399 s on 16 vCPUs (AMD EPYC).", "r²SCAN trial of moments, in VASP (7 atoms): 632 s on 16 vCPUs (AMD EPYC).", "r²SCAN relaxation of a slab, from a shake, in VASP (7 atoms): 745 s on 16 vCPUs (AMD EPYC).", "a search of faces in a wider cell on the learned potential PET-MAD (28 atoms): 215 s on 16 vCPUs (AMD EPYC).", "r²SCAN relaxation of a slab, in VASP, 2 runs (28 atoms): 482 to 1,557 s each on 32 vCPUs (AMD EPYC, Intel Xeon).", "r²SCAN trial of moments, in VASP, 3 runs (28 atoms): 1,326 to 2,111 s each on 32 vCPUs (AMD EPYC, Intel Xeon).", "r²SCAN relaxation of a slab, from a shake, in VASP (28 atoms): 6,677 s on 32 vCPUs (AMD EPYC).", "a search of a guest's sites on the learned potential PET-MAD (28 atoms): 110 s on 16 vCPUs (Intel Xeon).", "r²SCAN single point of the closed cell, in VASP, 3 runs (28 atoms): 384 to 1,060 s each on 32 vCPUs (AMD EPYC, Intel Xeon).", "r²SCAN single point of a slab, in VASP, 4 runs (28 atoms): 1,366 to 3,815 s each on 32 vCPUs (AMD EPYC, Intel Xeon).", "r²SCAN single point of a partly opened cut, in VASP, 12 runs (28 atoms): 842 to 7,848 s each on 32 vCPUs (AMD EPYC, Intel Xeon).", "PBEsol relaxation of the crystal, in VASP (1 atoms): 27 s on 16 vCPUs (AMD EPYC).", "PBEsol single point of the closed cell, in VASP, 2 runs (28 atoms): 501 to 594 s each on 32 vCPUs (AMD EPYC, Intel Xeon).", "PBEsol single point of a slab, in VASP, 5 runs (28 atoms): 475 to 2,674 s each on 32 vCPUs (AMD EPYC).", "PBEsol single point of a partly opened cut, in VASP, 2 runs (28 atoms): 508 to 564 s each on 32 vCPUs (AMD EPYC, Intel Xeon).", "RPBE relaxation of the crystal, in VASP (1 atoms): 35 s on 16 vCPUs (AMD EPYC).", "RPBE single point of the closed cell, in VASP, 2 runs (28 atoms): 401 to 424 s each on 32 vCPUs (AMD EPYC, Intel Xeon).", "RPBE single point of a slab, in VASP, 5 runs (28 atoms): 646 to 2,152 s each on 32 vCPUs (AMD EPYC, Intel Xeon).", "RPBE single point of a partly opened cut, in VASP, 2 runs (28 atoms): 758 to 1,007 s each on 32 vCPUs (AMD EPYC).", "r²SCAN+rVV10 single point of the closed cell, in VASP, 2 runs (28 atoms): 573 to 796 s each on 32 vCPUs (AMD EPYC).", "r²SCAN+rVV10 single point of a slab, in VASP, 4 runs (28 atoms): 882 to 3,526 s each on 32 vCPUs (AMD EPYC, Intel Xeon).", "r²SCAN+rVV10 single point of a partly opened cut, in VASP, 2 runs (28 atoms): 1,178 to 1,402 s each on 32 vCPUs (AMD EPYC).", "r²SCAN relaxation of the crystal with its guest, in VASP (28 atoms): 1,210 s on 32 vCPUs (AMD EPYC)."]}